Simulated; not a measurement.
{"material": "Pnma PtSi(101) on P-3m1 GeSb₄Te₇(0001)", "family": "metals on semiconductors and insulators", "design": {"substrate": "GeSb4Te7", "film": "PtSi", "fit": 1}, "method": "Our DFT code. r²SCAN+rVV10 with PAW at 480 eV and a dipole correction, on two stoichiometric slabs that meet at one interface, in vacuum. A metal's slab is about 12 Å thick, and another's about 18 to 22 Å, or less in the densest crystals. The learned potential PET-MAD, with D3, thins the strained film, relaxes each slab's far face, and searches the placings of a few stored endings. It moves a magnetic metal, and some other magnets, only as a whole, and those thin as a usual metal does. For up to three pairs of endings, DFT then relaxes up to 6 Å on each side of the interface, with the rest of the film rigid, and the same atoms of each slab alone. The values are those of the pair with the highest work of separation less the cost of its two cuts, which is the potential's less what the bare slabs gain in DFT. Band edges are the unstrained bulk crystals' in HSE06, plus spin–orbit shifts from r²SCAN in VASP where an element is as heavy as Cu (in a magnet, only with Se, Br, Te or I). They are lined up by the atoms' potentials in each slab's middle, and followed to the interface along any field there. Where a metal's carriers enter r²SCAN's own bands, they are read just behind the relaxed atoms. The crystals were relaxed once beforehand in VASP's r²SCAN+rVV10, and PET-MAD ranked their faces.", "check_against_measurements": {"summary": "The barriers were compared with published measurements on 249 pairs, whatever face was measured and with a pair's two barriers related by its measured gap, and were 0.45 eV off for electrons and 0.53 for holes (root mean square), with the largest misses on wide gaps. Their differences between two substrates under one metal beat predicting none, though for electrons only narrowly without the gaps of over 5 eV, but those between two metals on one substrate didn't: they were 0.44 eV off against 0.38, though 70% of those measured at 0.2 eV or more had the right sign. The works were compared with those of 62 pairs, mostly from liquid drops on ceramics or glass and then raised by 28% (the median by which the solid metals' calculated surface energies exceed their liquids' measured surface tensions), and were 0.76 J/m² too high on average, most of all on nitrides, SiC and diamond, and their differences were worse than predicting none (1.04 against 0.54 J/m²). The dipole is unchecked. Where two metals' barriers were calculated to differ by 0.65 eV or more, the measured difference was typically a third of that, so a ranking of metals is the calculation's, and may not hold in real contacts. The 25 electron barriers that were calculated at 0.6 eV or less, with 1.5 eV or more for holes, were 0.5 eV too low on average. About a fifth of the library was added after this comparison: most of its magnets, ordered alloys and semimetals, every crystal of over 24 atoms, and those with Pr, Nd or a noble gas. Eleven electron barriers with those metals, seven of them Cr's, were then 0.77 eV off, or 0.43 without Cr on BN, which was 2.2 eV too low. Three more were stopped unfinished.", "properties": {"electron barrier": {"bar": "missed, with an error in a change of substrate of 0.63 eV, against a bar of 0.40 and 1.31 for predicting no change", "least_change_taken_as_resolved": "0.65 eV"}, "hole barrier": {"bar": "missed, with an error in a change of substrate of 0.80 eV, against a bar of 0.40 and 1.71 for predicting no change", "least_change_taken_as_resolved": "0.8 eV"}}, "failed": {"a barrier's change between two metals on one substrate": "an error of 0.44 eV, against a bar of 0.40 and 0.38 for predicting no change", "work of separation": "an error in a change of 1.04 J/m², against a bar of 0.45 and 0.54 for predicting no change"}}, "known_limit": "Against measurements of liquid metals on crystals with a gap, this method's works of separation did worse than predicting no change. They are those of ideal, clean faces, and can be many times the measured ones, above all on diamond, SiC and nitrides.", "no_result": "The band edges of bulk GeSb₄Te₇ couldn't be calculated, so no DFT was run on the interface. The electrons did not reach self-consistency.", "run_times": ["structure search with the learned potential PET-MAD and D3 (96 atoms): 239 s on 16 vCPUs (AMD EPYC).", "r²SCAN+rVV10 potentials and edges of a bulk crystal in our DFT code (12 atoms): 17 s on 16 vCPUs (AMD EPYC).", "HSE06 band edges of a bulk crystal in our DFT code (12 atoms): 36 s on 16 vCPUs (AMD EPYC).", "a step, with no result: 393 s on 16 vCPUs (AMD EPYC)."]}